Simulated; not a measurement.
{"formula": "Ti5Ni7", "space_group": "P-3m1", "property": "orbital make-up of the electronic states", "method": {"name": "r²SCAN, with Löwdin's projections of the states", "program": "our DFT code", "known_error": "In our tests on 61 crystals, our DFT code and VASP agreed within 0.05 eV on a centre and 1 point on a share nine times in ten, but another choice of orbitals often changes a share by 10 to 60% of itself, and typically moves a centre by 0.1 eV, or by 0.3 for an early metal's d and 0.7 for a metal's p."}, "notes": ["Our DFT code projects the states on free atoms' orbitals, made orthogonal by Löwdin's method, and our own script averages over energy, so counts and shares are approximate.", "A shell's centre is the mean energy of the middle 80% of its filled states, over all its element's atoms, and its marks are the means around their 10% and 90% points. Its count includes its share of the bonds, so a formally empty shell has one too.", "Energies are from the Fermi level, and states are counted down to −12 eV, or −17 for Ti 3d. A shell may have gaps between its marks, so its centre is a mean and needn't be a level. Weight in a distant band can pull a mark far out, and the centre too.", "Densities of states are of both spins, and are converged to about 5%, except beside narrow peaks and in dips. Those at the Fermi level are averaged over about 0.1 eV, so beside a steep edge they take in its tail.", "The rest of the states lies in shells that aren't named, such as most elements' outer s, or in no orbital, as between the atoms. Most metals' empty p shells aren't projected on, so their neighbours' counts and shares take in part of that weight.", "The remaining notes are on the crystal's structure and ground state.", "r²SCAN can give a metal moments that are too large, or that the real one lacks, and can choose the wrong order."], "caution": "The crystal's structure or ground state is in some doubt; see the notes after the results.", "values": {"filled_shells": {"Ti 3d": {"electrons_per_atom": 2.9, "centre_eV": -1.96, "lower_mark_eV": -4.2, "upper_mark_eV": -0.3}, "Ni 3d": {"electrons_per_atom": 8.8, "centre_eV": -2.46, "lower_mark_eV": -3.9, "upper_mark_eV": -0.9}}, "states_at_the_fermi_level_per_eV_per_atom": 0.8, "mean_states_per_eV_per_atom_in_ranges_from_the_fermi_level": {"−1.5 to 0 eV": 1.18, "−0.3 to 0 eV": 0.84, "0 to 0.3 eV": 1.04, "0 to 1.5 eV": 1.1}, "shares_at_the_fermi_level_percent": {"Ti 3d": 51, "Ni 3d": 37, "the rest": 12}, "states_at_the_fermi_level_per_eV_per_atom_of_its_element": {"Ti 3d": 0.99, "Ni 3d": 0.51}}, "structure": {"cell": {"a": 4.802, "c": 7.689}, "sites": [["Ti", "1a", 0, 0, 0], ["Ti", "2d", "1/3", "2/3", 0.0616], ["Ti", "2d", "1/3", "2/3", 0.4238], ["Ni", "1b", 0, 0, 0.5], ["Ni", "6i", 0.1707, 0.8293, 0.747]], "relaxed_in": "r²SCAN", "starting_structure": "a guess, made by putting other elements into another crystal's structure, and relaxing or resizing it with learned potentials"}, "ground_state": {"method": "r²SCAN", "program": "our DFT code", "energy_above_hull_meV_per_atom": 82, "magnetic_order": "antiferromagnetic", "kind_of_order_is_decided_in_this_method": false}, "notes_on_the_results": {"notes": ["Within 1.5 eV of the Fermi level the density of states, per eV and atom and averaged over about 0.1 eV, is highest (1.90) at the lower end of that range. Within 1.5 eV of the Fermi level it is lowest (0.70) at the upper end of that range.", "The remaining notes are on the crystal's structure and ground state.", "The magnetic order is undecided, since the lowest states are too close to rank with confidence."]}, "run_times": {"this_property": ["Our DFT code, r²SCAN single point with density of states (24 atoms, 320 k-points, 1,764-point k-mesh for the density of states, spin-polarised): 12 min on 16 vCPUs (Intel Xeon)."]}}